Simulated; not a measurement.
{"film": "amorphous In–Ga oxide (In:Ga = 1:2)", "defect": "one Cl in place of an O", "series": "Cl atoms in place of O in amorphous In–Ga oxide (In:Ga = 1:2), from site to site", "method": "Plane-wave PAW DFT in our DFT code, at the one k-point (¼, ¼, ¼) and at the film's own fixed lattice. r²SCAN found the structures, with the middle of a smooth cutoff at 330 eV in the searches and then at 540 eV. HSE06, DD-PBE0 and HISS are single points at those structures, at 510 eV. DD-PBE0 has 1/ε∞ = 0.284 of exact exchange, by the film's calculated ε∞, and HISS is a double range-separated hybrid. An even number of electrons was relaxed without spin, and then tested for a lower magnetic state in r²SCAN, but not in the hybrids. \"HSE06, relaxed\" is no single point, but has each structure converged again in HSE06. At each charge DFT relaxed starting structures about the site. Where a first round of those gave a form of the wanted sort, with an even number of electrons, a learned potential proposed more. The lowest form of that sort was taken, which needn't be the lowest in the cell. Where hops were searched, it then settled, step by step, into any lower minimum that it reaches with its charge kept, either over less than 0.2 eV or, if that minimum is no hop away, by a way no higher than its lowest hop. The film wasn't annealed about it. At +1 it's the ion Cl⁻ at the chosen O's site, or within 2.5 Å of it. At −1, r²SCAN searched for a form that traps two further electrons on metals, of which one lies within 4.2 Å of that site or of the ion. Where there is none, or the level (+1/−1) lies over the conduction edge, it's a shallow donor as far as this search shows, and any such trap is at most metastable. Its starts had the ion at or beside its site, so that form and level are for an ion that has had no time to diffuse away. Parting into a neutral vacancy and a distant ion is often lower, and is estimated apart, where both were calculated. That adds the vacancy's formation energy to that of the added ion that is its cell's lowest in r²SCAN, with no interaction or barrier. Charge 0 wasn't searched, since all three traps of one electron that we tested gave it to the band in a larger cell. A hop moves the defect by over 1.5 Å, or changes which anions are bonded to each other. It keeps its charge all the way, and in r²SCAN has a barrier back of at least 0.15 eV. Ways on which the charge leaves for a band weren't aimed at, and don't count. A move of under 2.5 Å counts only if the ion both loses a metal and gains one. Changing places with an O was hardly searched. A hop may only cross the void that it's in, and leaving that can take several times as much, so the lowest doesn't show how mobile it is. Its hops were aimed at places between the film's atoms. Most leave its own site vacant, though an O may move in. Those by way of a second vacancy, which may be far lower, weren't searched. A hop's barrier is r²SCAN's highest saddle over the start, with no zero-point energy or correction for images. Where it has several, those within 0.1 eV of that one were tested too, and some lower ones, as where its prefactor is large. Its rate adds the waiting time over any of them that lengthens the wait by a quarter or more in some method. An untested one may still be the slowest. A rate is along that one way, and counts no time in any minimum but the start. A hop's end may fall further. A single hop may be undone, so these aren't the activation energies of diffusion. Climbing-image nudged elastic bands (NEBs) ran towards the likeliest neighbouring minima. A saddle was sought at each hump, and any that converged was relaxed down both sides, until saddles, or NEBs with no hump, joined the two ends, or a few rounds had run. The lowest hops found are given, with each sort of end in turn. Rates are from harmonic transition-state theory with quantum modes and no thermal expansion, times Skodje and Truhlar's tunnelling factor for a parabolic barrier. A prefactor is one saddle's rate divided by exp(−barrier/kT), so it includes the zero-point energy, which the barrier leaves out. Every method's rate has r²SCAN's prefactor, in which any other mode within 15 cm⁻¹ of zero counts as 15. The modes are the whole cell's, at the lower cutoff. Structures and charges are r²SCAN's. A way that was still unjoined after a few rounds of NEBs was dropped, unless those put it under every joined hop, in which case more were run. In, Ga and Zn count as bonded to O, F or N within 2.65, 2.35 and 2.5 Å, and to Cl within 0.35 more. Two anions are bonded within 2.1 Å, or 2.3 with Cl. A metal's count of O leaves out an added O₂. Its bond to O is broken or made if it passes that length by 0.15 Å on both sides.", "film's_making": "The film is modelled by 8 cubic, periodic and stoichiometric cells of 180 atoms, with no surface and no hydrogen of their own. A learned potential cooled each from a melt, at 10 K/ps from 1,900 to 700 K, at no pressure. r²SCAN relaxed the cells to zero pressure, though a cube keeps a shear stress of about 1 GPa, and aged them: it put a vacancy (neutral, and +2) or a proton at each O, or a hydride beside each metal atom, relaxed, undid that and relaxed again, and kept any form that was over 0.04 eV lower with no O–O or metal–metal bond. A wider search can still find lower ones. A sputtered or ALD film isn't made so, and its structure may differ.", "known_errors": "At 14 sites of seven such defects in two compositions, r²SCAN's search was repeated with about twice the starts and paths. Two, of F and Cl in an O's place, found lower starts and hadn't ended. Of the others' 14 lowest barriers, eight stayed within 0.05 eV, and six fell, by 3 to 23%, so a lower hop is often missed. Converged again in cells four times as large, in r²SCAN at the lower cutoff, 13 barriers moved by 0.06 eV (root mean square; 4% of their mean), and one of them by about 20%. Another, which moves 26 atoms, didn't converge there. At the same structures, 94 r²SCAN barriers, none of them O₂'s, differed in VASP by 0.05 eV (root mean square; 4% of their mean), and the oxide ion's by 9%. Against the RPA at the same structures, 131 barriers of F, Cl, N₂ and the oxide ion differed by 8% in r²SCAN, 4% in HSE06, 5% in DD-PBE0 and 14% in HISS (root mean squares, over their mean of 1.3 eV). These defects' prefactors weren't tested, and nor was the harmonic approximation.", "lab_check": "We know of no measured barrier or rate that is surely this defect's, so these values are unchecked.", "cell": {"atoms": "In24 Ga48 O108", "side_Å": 13.07, "film's_density_g/cm³": 5.82}, "site": "cell 6, site 92 (Ga2), an O that was chosen at random, apart from its cell's others", "charges": [{"charge": "+1", "start": {"it_is": "a chloride ion", "its_anions": [{"atom": "Cl", "its_metals_(and_how_many_O_each_has)": "Ga at 2.19 Å (3 O), Ga at 2.34 Å (3 O)", "Bader_charge_e": -0.63}]}, "search": "18 relaxations at neighbouring places, 19 NEBs and 13 saddles, some of which may be the same", "hops": [{"hop": "Cl moves to another place", "its_move_Å": 3.77, "its_metals": {"kept": "none", "lost": "Ga2", "gained": "Ga2"}, "from_its_site_at_the_start_and_the_end_Å": [0.3, 3.7], "an_O_ends_within_1_Å_of_where_it_was": false, "saddles_on_the_way": 3, "film's_change": {"furthest_move": "Cl by 3.77 Å", "move_over_0.5_Å": "1 Cl, 5 O, 3 Ga and 1 In", "bonds_broken": "1 In–O and 4 Ga–O", "bonds_made": "3 In–O and 5 Ga–O"}, "saddle": {"its_unstable_mode_moves_most": "Ga", "its_anions": [{"atom": "Cl", "its_metals_(and_how_many_O_each_has)": "Ga at 2.26 Å (3 O), Ga at 2.39 Å (5 O), In at 2.62 Å (5 O), In at 2.90 Å (6 O)", "Bader_charge_e": -0.67}], "moving_O's_metals": "Ga at 1.76 Å (3 O), Ga at 1.80 Å (4 O)", "atoms_within_3.5_Å_of_the_moving_O_xyz": "O 0.00 0.00 0.00; Ga 0.02 -0.70 -1.61; Ga -0.78 1.16 1.14; O -0.35 -2.44 -1.31; O 0.09 0.77 2.74; O -2.60 0.82 1.20; O 0.60 2.39 -1.78; O -1.19 2.86 0.45; In -0.87 -2.97 0.74; O 1.15 -0.37 -2.98; O 2.62 -1.11 1.54; Ga 1.82 0.01 2.83; O -1.39 -1.89 2.54", "imaginary_wavenumber_cm⁻¹": 66}, "end": {"it_is": "a chloride ion", "its_anions": [{"atom": "Cl", "its_metals_(and_how_many_O_each_has)": "Ga at 2.45 Å (4 O), Ga at 2.52 Å (4 O)", "Bader_charge_e": -0.68}]}, "end_over_the_start_eV": {"r²SCAN": -0.57, "HSE06": -0.55, "DD-PBE0": -0.55, "HISS": -0.48, "HSE06, relaxed": -0.56}, "barrier_eV": {"r²SCAN": 1.17, "HSE06": 1.16, "DD-PBE0": 1.16, "HISS": 1.19, "HSE06, relaxed": 1.17}, "barrier's_range_across_methods": {"eV": 0.03, "percent_of_their_mean": 2}, "zero-point_change_eV": -0.01, "rates": {"100 °C": {"prefactor_THz": 8.4, "log10_of_the_rate_per_second": {"r²SCAN": -2.9, "HSE06": -2.8, "DD-PBE0": -2.8, "HISS": -3.1, "HSE06, relaxed": -2.8}, "range_in_decades": 0.4}, "250 °C": {"prefactor_THz": 8.9, "log10_of_the_rate_per_second": {"r²SCAN": 1.7, "HSE06": 1.8, "DD-PBE0": 1.8, "HISS": 1.5, "HSE06, relaxed": 1.7}, "range_in_decades": 0.3}, "400 °C": {"prefactor_THz": 9.2, "log10_of_the_rate_per_second": {"r²SCAN": 4.2, "HSE06": 4.3, "DD-PBE0": 4.3, "HISS": 4.1, "HSE06, relaxed": 4.2}, "range_in_decades": 0.2}}}], "barriers_of_the_other_hops_that_were_found,_in_r²SCAN_at_the_lower_cutoff_eV": [1.42, 2.17], "notes": ["r²SCAN's search also met a minimum 0.73 eV under the start, with the defect 3.2 Å away and 6 of the atoms moved by over 0.5 Å."]}], "note_on_the_runs": "A run of rough relaxations has up to four, with the time of all and the steps of the longest.", "run_times": ["rough r²SCAN relaxations of a search, in our DFT code, 5 runs (180 atoms): 362 to 1,440 s each on 4 vCPUs (AMD EPYC).", "rough r²SCAN bands, with their saddles and descents, in our DFT code, 19 runs (180 atoms): 278 to 8,182 s each on 4 vCPUs (AMD EPYC, AMD EPYC 9755, Intel Xeon).", "r²SCAN saddle search and single point, in our DFT code (180 atoms): 311 s on 8 vCPUs (AMD EPYC).", "single points in HSE06, DD-PBE0, HISS, with the search for lower states, in our DFT code, 2 runs (180 atoms): 42 s each on one H100.", "HSE06 saddle search and single point, in our DFT code (180 atoms): 32 s on one H100.", "r²SCAN relaxation and single point, in our DFT code (180 atoms): 211 s on 8 vCPUs (AMD EPYC).", "HSE06 relaxation and single point, in our DFT code (180 atoms): 23 s on one H100.", "the whole cell's rough r²SCAN force constants, by finite differences, in our DFT code, 2 runs (180 atoms): 199 to 215 s each on one H100."]}